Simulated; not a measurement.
{"series": "Thermal ALD on Mo(111) with NH3", "what_changes": "the metal's precursor", "about": "These values are gathered from the members' own records, and the series may have further members that aren't given here. A pair of members is compared in the methods that have both. The methods disagree on it if two put it in opposite orders, each by more than any stated margin, and it's otherwise too close to tell if one is within that margin. Signs are counted likewise. A percentage is null where the mean size is within the margin. Agreement between methods doesn't show that they're right.", "quantities": [{"quantity": "the lowest temperature at which the film grows, limited or not, in K", "methods_and_checks": ["Our own mean-field simulations of thermal ALD on one face of the film, every 25 °C from 50 to 650 °C, with rate constants from plane-wave DFT: rev-vdW-DF2's structures and vibrations, and each functional's single points. Doses are 10 Pa of the precursor for 2 s and 100 Pa of each co-reactant for 10 s. optB88-vdW is close kin to rev-vdW-DF2, and RPBE has no dispersion, which can give a molecule a false barrier to landing. The model has only the film's own surface and buries free carbon only where a quantity says so, so it can miss the decomposition that ends a real window. It assumes that by-products never return, so that an uphill cycle can run, that a dose of Si or B limits itself, and that just one layer of a compound film can react in a cycle, and mixes freely. It also assumes that H and a co-reactant's own species don't crowd the precursor's, though in DFT's layers they do. Many windows rest on that, so a note gives rev-vdW-DF2's value with shared crowding where it differs. Each cycle has its own list of steps, whose choice can change a carbon-bearing precursor's growth hundreds of times, and decide whether there is any. A full layer can jam, since a step's products need their whole size in it, which can give a false lack of growth. Growth can be very sensitive to those sizes: making one residue 7% smaller cut one cycle's a hundredfold, and giving fragments that differ only in H their own sizes, in place of one, moved some onsets by over 200 K, in several functionals alike. Growth counts as the film's where it's near its composition, the precursor doesn't go on depositing with its residues, and no one foreign solid stays favoured, with over one atom a nm² of its foreign elements on the face, through all the doses (in unlimited growth, the precursor's) of the last cycle, or of most of the last ones where they swing. One usually is after some dose, so a real film may be impure. Growth doesn't count as self-limited where a longer dose of the precursor, or of a co-reactant with Al or Zn, was found to raise the deposit steeply, to several layers. All four functionals put every checked deposition from a halide, a carbonyl or RuO4 too far uphill, by about half of its enthalpy's mean size, so a lack of growth, or etching, may be false even where they agree. This model missed our pass mark against published processes (70% of each outcome right, and temperatures within 50 K, better than guessing their median and 75% in order). So did an earlier version, whose cases guided its changes. It ran at its own doses, on flat faces, and is fitted to no case, but wasn't built blind to any. Growth counted, self-limited or not, at any temperature that the paper tried, unless one foreign solid stayed favoured. The figures are rev-vdW-DF2's. Its new cases are too few for a pass. Of 6 processes that grew the metal, it grew it in 3, but all of those are just old cases with one more dose. In 6 that grew an oxide or a nitride, it grew no metal, but nothing else either. For 7 precursors, its temperatures of decomposition were a mean 219 K from the published ones (42% of the absolute temperature; +162 K with its sign), or 120 K (23%; +40 K) if their carbon can become graphite, against 85 K for guessing their median. Many of the published ones are only upper bounds, and one is disputed. On the old cases, which are no test of the changes, it grew the metal in 19 of the 24 that did (RPBE in 4, and rev-vdW-DF2 in 2 if every adsorbate crowds every other), and wrongly in 3 of the 11 that didn't. It was off by 78 K (16%; +58 K) in 18 lowest reported temperatures of growth, against 47 K for guessing, and by 267 K (50%; +255 K) in 8 of decomposition, or 126 K (24%; +37 K) with graphite, against 86 K. Temperatures outside 50 to 650 °C count as those ends, and without graphite 9 of the 15 precursors didn't decompose below 650 °C. Most of the processes that grew the metal burn the ligands of Ru, Rh or Ir, and none confirms the model's growth from a chloride, or of a silicide or an aluminide. The model also missed our pass mark on published processes for Co, Cu, Ni, Pt, W and four nitrides, with no silicide or aluminide among them. They were listed beforehand, but the model was then changed after runs on closely related cycles, and a few weren't calculated. In rev-vdW-DF2 it grew the metal in 13 of 15 that did (7 if every adsorbate crowds every other, and 4 in RPBE), though two of those were only a Cu precursor's own decomposition. The count stayed at 13 until more of nitrogen's steps were added, which made it 14, but that came after these results had been seen, so the gain is no test. It grew the metal in just 2 of 12 more that had been set aside as poorer tests. It grew a conducting nitride in 2 of 10 that did, and only from 450 °C. Of 28 that gave an oxide, another nitride or nothing, it wrongly grew the conductor in 11 (4 with that crowding), and nothing in 14. With O₂ or O₃ as the only co-reactant, all 12 processes of Co, Cu, Ni and W really gave oxides, but it gave the metal in 7. It was off by a mean 122 K (23% of the absolute temperature; +89 K with its sign) in 11 lowest reported temperatures of growth, most of all on the nitrides, against 79 K for guessing their median. In 11 temperatures of decomposition, many only bounds and none on Cu or Ni, it was off by 264 K (51%; +264 K), or 135 K (26%; +84 K) with graphite, against 66 K. Those figures count as 650 °C the 2 that didn't grow below that, and the 7 that didn't decompose (1 with graphite)."], "members": [{"member": "Mo((CH3)3CN)2(N(CH3)2)2", "note": "None up to 923 K in rev-vdW-DF2, r²SCAN+rVV10, optB88-vdW and RPBE. The precursor's carbon has no sink in the model's main runs, so any that stays shuts the face, and limits the growth by assumption. A lack of deposition by the precursor alone, or a window's upper end, is therefore no sign that it's stable. In the other limit, if its carbon can also become graphite with no barrier, which may be too easy, the precursor alone first goes on depositing at 225 °C in rev-vdW-DF2. Only bare C atoms and chains become graphite, so any other fragments can jam the face, and delay that by over 100 K. Near or below the simulated amounts of N*, DFT's layers rebuild the face or react, so their saturation is unsure, and a real face may go on reacting."}, {"member": "Mo(C6H6)2", "note": "None up to 923 K in rev-vdW-DF2, r²SCAN+rVV10, optB88-vdW and RPBE. The precursor's carbon has no sink in the model's main runs, so any that stays shuts the face, and limits the growth by assumption. A lack of deposition by the precursor alone, or a window's upper end, is therefore no sign that it's stable. In the other limit, if its carbon can also become graphite with no barrier, which may be too easy, the precursor alone first goes on depositing at 250 °C in rev-vdW-DF2. Only bare C atoms and chains become graphite, so any other fragments can jam the face, and delay that by over 100 K. Near or below the simulated amounts of N*, DFT's layers rebuild the face or react, so their saturation is unsure, and a real face may go on reacting."}, {"member": "Mo(CH2CHCH2)Cp(CO)2", "note": "None up to 923 K in rev-vdW-DF2, r²SCAN+rVV10, optB88-vdW and RPBE. As the precursor lands, a ligand already lets go of much of its hold on the metal, so its binding includes that, and its first barriers aren't those of the whole molecule. Whether a search finds such a form is partly chance, and can make similar precursors' binding differ by over 2 eV. The precursor's carbon has no sink in the model's main runs, so any that stays shuts the face, and limits the growth by assumption. A lack of deposition by the precursor alone, or a window's upper end, is therefore no sign that it's stable. In the other limit, if its carbon can also become graphite with no barrier, which may be too easy, the precursor alone first goes on depositing at 150 °C in rev-vdW-DF2. Only bare C atoms and chains become graphite, so any other fragments can jam the face, and delay that by over 100 K. Near or below the simulated amounts of N*, DFT's layers rebuild the face or react, so their saturation is unsure, and a real face may go on reacting."}, {"member": "Mo(CO)6", "note": "None up to 923 K in rev-vdW-DF2, r²SCAN+rVV10, optB88-vdW and RPBE. The cycles already deposit from 923 K in optB88-vdW (solid MoC) and 573 K in RPBE (solid Mo2C), and only the favouring of that solid keeps this from counting. How much of it would form wasn't calculated. The precursor's carbon has no sink in the model's main runs, so any that stays shuts the face, and limits the growth by assumption. A lack of deposition by the precursor alone, or a window's upper end, is therefore no sign that it's stable. In the other limit, if its carbon can also become graphite with no barrier, which may be too easy, the precursor alone first goes on depositing at 100 °C in rev-vdW-DF2. Only bare C atoms and chains become graphite, so any other fragments can jam the face, and delay that by over 100 K. In r²SCAN+rVV10 the equations couldn't be integrated at some temperatures up to 400 °C, which count as giving no growth. Growth counts as self-limited at 200 °C in optB88-vdW, though it's unlimited at a lower temperature. Only thresholds tell the two apart, so it may still rise in step with the dose. Near or below the simulated amounts of N*, DFT's layers rebuild the face or react, so their saturation is unsure, and a real face may go on reacting."}, {"member": "Mo(N(CH3)2)4", "note": "None up to 923 K in rev-vdW-DF2, r²SCAN+rVV10, optB88-vdW and RPBE. The precursor's carbon has no sink in the model's main runs, so any that stays shuts the face, and limits the growth by assumption. A lack of deposition by the precursor alone, or a window's upper end, is therefore no sign that it's stable. In the other limit, if its carbon can also become graphite with no barrier, which may be too easy, the precursor alone first goes on depositing at 225 °C in rev-vdW-DF2. Only bare C atoms and chains become graphite, so any other fragments can jam the face, and delay that by over 100 K. Near or below the simulated amounts of N*, DFT's layers rebuild the face or react, so their saturation is unsure, and a real face may go on reacting."}, {"member": "Mo(PhEt)2", "note": "None up to 923 K in rev-vdW-DF2, r²SCAN+rVV10, optB88-vdW and RPBE. How much of it would form wasn't calculated. As the precursor lands, a ligand already lets go of much of its hold on the metal, so its binding includes that, and its first barriers aren't those of the whole molecule. Whether a search finds such a form is partly chance, and can make similar precursors' binding differ by over 2 eV. The precursor's carbon has no sink in the model's main runs, so any that stays shuts the face, and limits the growth by assumption. A lack of deposition by the precursor alone, or a window's upper end, is therefore no sign that it's stable. In the other limit, if its carbon can also become graphite with no barrier, which may be too easy, the precursor alone first goes on depositing at 50 °C in rev-vdW-DF2. Only bare C atoms and chains become graphite, so any other fragments can jam the face, and delay that by over 100 K. Growth counts as self-limited at 400 to 450 °C in rev-vdW-DF2; 100, 150 and 425 to 475 °C in r²SCAN+rVV10, though it's unlimited at a lower temperature. Only thresholds tell the two apart, so it may still rise in step with the dose. At 350 °C in optB88-vdW, where no growth is given, Mo starts to deposit within 200 more cycles, though perhaps not as the pure film. A functional was run so long at one temperature at most, so growth may start late at others too. Near or below the simulated amounts of N*, DFT's layers rebuild the face or react, so their saturation is unsure, and a real face may go on reacting."}, {"member": "MoCl4", "note": "With shared crowding, 873 K. At 350 °C rev-vdW-DF2 favours solid MoCl2 after MoCl4, by 0.15 eV an atom; and MoN after NH3, by 0.16 eV an atom. The model keeps such atoms on top, for another dose to remove, so a real film may be less pure, or that solid. Up to 400 °C the film is etched as MoCl3 in only some functionals (375 to 400 °C in RPBE), so that may be their error. At 375 °C that gas's vapour pressure is about 1e-4 Pa in rev-vdW-DF2, 1e-5 Pa in r²SCAN+rVV10, 1e-5 Pa in optB88-vdW and 1e8 Pa in RPBE. Near or below the simulated amounts of N*, DFT's layers rebuild the face or react, so their saturation is unsure, and a real face may go on reacting.", "rev-vdW-DF2": 573.0, "r²SCAN+rVV10": 623.0, "optB88-vdW": 623.0}, {"member": "MoCl5", "note": "None up to 923 K in rev-vdW-DF2, r²SCAN+rVV10, optB88-vdW and RPBE. Near or below the simulated amounts of Cl* and N*, DFT's layers rebuild the face or react, so their saturation is unsure, and a real face may go on reacting."}, {"member": "MoCp(CO)2(NO)", "note": "None up to 923 K in rev-vdW-DF2, r²SCAN+rVV10, optB88-vdW and RPBE. The cycles already deposit from 898 K in RPBE (solid Mo2C), and only the favouring of that solid keeps this from counting. How much of it would form wasn't calculated. As the precursor lands, a ligand already lets go of much of its hold on the metal, so its binding includes that, and its first barriers aren't those of the whole molecule. Whether a search finds such a form is partly chance, and can make similar precursors' binding differ by over 2 eV. The precursor's carbon has no sink in the model's main runs, so any that stays shuts the face, and limits the growth by assumption. A lack of deposition by the precursor alone, or a window's upper end, is therefore no sign that it's stable. In the other limit, if its carbon can also become graphite with no barrier, which may be too easy, the precursor alone first goes on depositing at 300 °C in rev-vdW-DF2. Only bare C atoms and chains become graphite, so any other fragments can jam the face, and delay that by over 100 K. Near or below the simulated amounts of N*, DFT's layers rebuild the face or react, so their saturation is unsure, and a real face may go on reacting."}, {"member": "MoF6", "note": "None up to 923 K in rev-vdW-DF2, r²SCAN+rVV10, optB88-vdW and RPBE. Near or below the simulated amounts of F* and N*, DFT's layers rebuild the face or react, so their saturation is unsure, and a real face may go on reacting."}, {"member": "MoH2Cp2", "note": "None up to 923 K in rev-vdW-DF2, r²SCAN+rVV10, optB88-vdW and RPBE. As the precursor lands, a ligand already lets go of much of its hold on the metal, so its binding includes that, and its first barriers aren't those of the whole molecule. Whether a search finds such a form is partly chance, and can make similar precursors' binding differ by over 2 eV. The precursor's carbon has no sink in the model's main runs, so any that stays shuts the face, and limits the growth by assumption. A lack of deposition by the precursor alone, or a window's upper end, is therefore no sign that it's stable. In the other limit, if its carbon can also become graphite with no barrier, which may be too easy, the precursor alone first goes on depositing at 125 °C in rev-vdW-DF2. Only bare C atoms and chains become graphite, so any other fragments can jam the face, and delay that by over 100 K. Near or below the simulated amounts of N*, DFT's layers rebuild the face or react, so their saturation is unsure, and a real face may go on reacting."}, {"member": "MoO2(acac)2", "note": "None up to 923 K in rev-vdW-DF2, r²SCAN+rVV10, optB88-vdW and RPBE. The cycles already deposit from 923 K in RPBE (solid Mo2C), and only the favouring of that solid keeps this from counting. How much of it would form wasn't calculated. As the precursor lands, a ligand already lets go of much of its hold on the metal, so its binding includes that, and its first barriers aren't those of the whole molecule. Whether a search finds such a form is partly chance, and can make similar precursors' binding differ by over 2 eV. The precursor's carbon has no sink in the model's main runs, so any that stays shuts the face, and limits the growth by assumption. A lack of deposition by the precursor alone, or a window's upper end, is therefore no sign that it's stable. In the other limit, if its carbon can also become graphite with no barrier, which may be too easy, the precursor alone first goes on depositing at 475 °C in rev-vdW-DF2. Only bare C atoms and chains become graphite, so any other fragments can jam the face, and delay that by over 100 K. Near or below the simulated amounts of N*, DFT's layers rebuild the face or react, so their saturation is unsure, and a real face may go on reacting."}, {"member": "MoO2Br2", "note": "None up to 923 K in rev-vdW-DF2, r²SCAN+rVV10, optB88-vdW and RPBE. With shared crowding, 723 K. The cycles already deposit from 723 K in rev-vdW-DF2 (solid MoO2), 773 K in r²SCAN+rVV10 (solid MoO2) and 748 K in optB88-vdW (solid MoO2), and only the favouring of that solid keeps this from counting. How much of it would form wasn't calculated. MoO2Br leaves as fast as its vapour pressure in the model allows at 525 to 550 °C in r²SCAN+rVV10; 500 to 525 °C in optB88-vdW. That rate is an upper bound, and the pressure can be several powers of ten off, so any etching, onset or end of growth there is unsure. In rev-vdW-DF2 at 250 to 650 °C the cycles leave over 1.5 units of adsorbed oxide on each nm². Its crowding is from DFT's layers, which from 5 or 6 units a nm² are two storeys of linked oxide, so a real face may go on oxidising. Those curves are unsure among O*, and any oxyhalides keep their footprints. Near or below the simulated amounts of N*, DFT's layers rebuild the face or react, so their saturation is unsure, and a real face may go on reacting."}, {"member": "MoO2Cl2", "note": "None up to 923 K in r²SCAN+rVV10 and RPBE. With shared crowding, 623 K. The cycles already deposit from 773 K in optB88-vdW (solid MoO2), and only the favouring of that solid keeps this from counting. How much of it would form wasn't calculated. At 575 °C rev-vdW-DF2 favours solid MoO2 after MoO2Cl2, by 0.20 eV an atom; and Mo2N after NH3, by 0.04 eV an atom. The model keeps such atoms on top, for another dose to remove, so a real film may be less pure, or that solid. MoO2Cl leaves as fast as its vapour pressure in the model allows at 500 °C in r²SCAN+rVV10. That rate is an upper bound, and the pressure can be several powers of ten off, so any etching, onset or end of growth there is unsure. In rev-vdW-DF2 at 125 to 650 °C the cycles leave over 1.5 units of adsorbed oxide on each nm². Its crowding is from DFT's layers, which from 5 or 6 units a nm² are two storeys of linked oxide, so a real face may go on oxidising. Those curves are unsure among O*, and any oxyhalides keep their footprints. Near or below the simulated amounts of N*, DFT's layers rebuild the face or react, so their saturation is unsure, and a real face may go on reacting.", "rev-vdW-DF2": 848.0, "optB88-vdW": 848.0}, {"member": "MoO2I2", "note": "None up to 923 K in rev-vdW-DF2 and RPBE. The cycles already deposit from 748 K in r²SCAN+rVV10 (solid MoO2), and only the favouring of that solid keeps this from counting. How much of it would form wasn't calculated. MoO2I or MoO3 leaves as fast as its vapour pressure in the model allows at 500 to 550 and 650 °C in rev-vdW-DF2; 550 °C in r²SCAN+rVV10; 525 to 650 °C in optB88-vdW. That rate is an upper bound, and the pressure can be several powers of ten off, so any etching, onset or end of growth there is unsure. In rev-vdW-DF2 MoO2I2's dose is over 10,000 times its vapour pressure at 50 to 75 °C, so it would probably just condense there. The model doesn't let it, so any growth there may be false. In rev-vdW-DF2 at 225 to 650 °C the cycles leave over 1.5 units of adsorbed oxide on each nm². Its crowding is from DFT's layers, which from 5 or 6 units a nm² are two storeys of linked oxide, so a real face may go on oxidising. Those curves are unsure among O*, and any oxyhalides keep their footprints. Near or below the simulated amounts of N*, DFT's layers rebuild the face or react, so their saturation is unsure, and a real face may go on reacting.", "r²SCAN+rVV10": 898.0, "optB88-vdW": 898.0}, {"member": "MoOCl4", "note": "None up to 923 K in rev-vdW-DF2, r²SCAN+rVV10, optB88-vdW and RPBE. Near or below the simulated amounts of N*, DFT's layers rebuild the face or react, so their saturation is unsure, and a real face may go on reacting."}]}, {"quantity": "the lowest temperature at which the precursor by itself goes on depositing its metal, or a carbide, nitride, oxide or phosphide of it, in K", "methods_and_checks": ["Our own mean-field simulations of thermal ALD on one face of the film, every 25 °C from 50 to 650 °C, with rate constants from plane-wave DFT: rev-vdW-DF2's structures and vibrations, and each functional's single points. Doses are 10 Pa of the precursor for 2 s and 100 Pa of each co-reactant for 10 s. optB88-vdW is close kin to rev-vdW-DF2, and RPBE has no dispersion, which can give a molecule a false barrier to landing. The model has only the film's own surface and buries free carbon only where a quantity says so, so it can miss the decomposition that ends a real window. It assumes that by-products never return, so that an uphill cycle can run, that a dose of Si or B limits itself, and that just one layer of a compound film can react in a cycle, and mixes freely. It also assumes that H and a co-reactant's own species don't crowd the precursor's, though in DFT's layers they do. Many windows rest on that, so a note gives rev-vdW-DF2's value with shared crowding where it differs. Each cycle has its own list of steps, whose choice can change a carbon-bearing precursor's growth hundreds of times, and decide whether there is any. A full layer can jam, since a step's products need their whole size in it, which can give a false lack of growth. Growth can be very sensitive to those sizes: making one residue 7% smaller cut one cycle's a hundredfold, and giving fragments that differ only in H their own sizes, in place of one, moved some onsets by over 200 K, in several functionals alike. Growth counts as the film's where it's near its composition, the precursor doesn't go on depositing with its residues, and no one foreign solid stays favoured, with over one atom a nm² of its foreign elements on the face, through all the doses (in unlimited growth, the precursor's) of the last cycle, or of most of the last ones where they swing. One usually is after some dose, so a real film may be impure. Growth doesn't count as self-limited where a longer dose of the precursor, or of a co-reactant with Al or Zn, was found to raise the deposit steeply, to several layers. All four functionals put every checked deposition from a halide, a carbonyl or RuO4 too far uphill, by about half of its enthalpy's mean size, so a lack of growth, or etching, may be false even where they agree. This model missed our pass mark against published processes (70% of each outcome right, and temperatures within 50 K, better than guessing their median and 75% in order). So did an earlier version, whose cases guided its changes. It ran at its own doses, on flat faces, and is fitted to no case, but wasn't built blind to any. Growth counted, self-limited or not, at any temperature that the paper tried, unless one foreign solid stayed favoured. The figures are rev-vdW-DF2's. Its new cases are too few for a pass. Of 6 processes that grew the metal, it grew it in 3, but all of those are just old cases with one more dose. In 6 that grew an oxide or a nitride, it grew no metal, but nothing else either. For 7 precursors, its temperatures of decomposition were a mean 219 K from the published ones (42% of the absolute temperature; +162 K with its sign), or 120 K (23%; +40 K) if their carbon can become graphite, against 85 K for guessing their median. Many of the published ones are only upper bounds, and one is disputed. On the old cases, which are no test of the changes, it grew the metal in 19 of the 24 that did (RPBE in 4, and rev-vdW-DF2 in 2 if every adsorbate crowds every other), and wrongly in 3 of the 11 that didn't. It was off by 78 K (16%; +58 K) in 18 lowest reported temperatures of growth, against 47 K for guessing, and by 267 K (50%; +255 K) in 8 of decomposition, or 126 K (24%; +37 K) with graphite, against 86 K. Temperatures outside 50 to 650 °C count as those ends, and without graphite 9 of the 15 precursors didn't decompose below 650 °C. Most of the processes that grew the metal burn the ligands of Ru, Rh or Ir, and none confirms the model's growth from a chloride, or of a silicide or an aluminide. The model also missed our pass mark on published processes for Co, Cu, Ni, Pt, W and four nitrides, with no silicide or aluminide among them. They were listed beforehand, but the model was then changed after runs on closely related cycles, and a few weren't calculated. In rev-vdW-DF2 it grew the metal in 13 of 15 that did (7 if every adsorbate crowds every other, and 4 in RPBE), though two of those were only a Cu precursor's own decomposition. The count stayed at 13 until more of nitrogen's steps were added, which made it 14, but that came after these results had been seen, so the gain is no test. It grew the metal in just 2 of 12 more that had been set aside as poorer tests. It grew a conducting nitride in 2 of 10 that did, and only from 450 °C. Of 28 that gave an oxide, another nitride or nothing, it wrongly grew the conductor in 11 (4 with that crowding), and nothing in 14. With O₂ or O₃ as the only co-reactant, all 12 processes of Co, Cu, Ni and W really gave oxides, but it gave the metal in 7. It was off by a mean 122 K (23% of the absolute temperature; +89 K with its sign) in 11 lowest reported temperatures of growth, most of all on the nitrides, against 79 K for guessing their median. In 11 temperatures of decomposition, many only bounds and none on Cu or Ni, it was off by 264 K (51%; +264 K), or 135 K (26%; +84 K) with graphite, against 66 K. Those figures count as 650 °C the 2 that didn't grow below that, and the 7 that didn't decompose (1 with graphite)."], "members": [{"member": "Mo((CH3)3CN)2(N(CH3)2)2", "note": "No temperature can be given in rev-vdW-DF2, r²SCAN+rVV10, optB88-vdW and RPBE. With shared crowding, 498 K. The precursor's carbon has no sink in the model's main runs, so any that stays shuts the face, and limits the growth by assumption. A lack of deposition by the precursor alone, or a window's upper end, is therefore no sign that it's stable. In the other limit, if its carbon can also become graphite with no barrier, which may be too easy, the precursor alone first goes on depositing at 225 °C in rev-vdW-DF2. Only bare C atoms and chains become graphite, so any other fragments can jam the face, and delay that by over 100 K. Near or below the simulated amounts of N*, DFT's layers rebuild the face or react, so their saturation is unsure, and a real face may go on reacting."}, {"member": "Mo(C6H6)2", "note": "No temperature can be given in rev-vdW-DF2, r²SCAN+rVV10, optB88-vdW and RPBE. The precursor's carbon has no sink in the model's main runs, so any that stays shuts the face, and limits the growth by assumption. A lack of deposition by the precursor alone, or a window's upper end, is therefore no sign that it's stable. In the other limit, if its carbon can also become graphite with no barrier, which may be too easy, the precursor alone first goes on depositing at 250 °C in rev-vdW-DF2. Only bare C atoms and chains become graphite, so any other fragments can jam the face, and delay that by over 100 K."}, {"member": "Mo(CH2CHCH2)Cp(CO)2", "note": "No temperature can be given in rev-vdW-DF2, r²SCAN+rVV10, optB88-vdW and RPBE. As the precursor lands, a ligand already lets go of much of its hold on the metal, so its binding includes that, and its first barriers aren't those of the whole molecule. Whether a search finds such a form is partly chance, and can make similar precursors' binding differ by over 2 eV. The precursor's carbon has no sink in the model's main runs, so any that stays shuts the face, and limits the growth by assumption. A lack of deposition by the precursor alone, or a window's upper end, is therefore no sign that it's stable. In the other limit, if its carbon can also become graphite with no barrier, which may be too easy, the precursor alone first goes on depositing at 150 °C in rev-vdW-DF2. Only bare C atoms and chains become graphite, so any other fragments can jam the face, and delay that by over 100 K."}, {"member": "Mo(CO)6", "note": "The precursor's carbon has no sink in the model's main runs, so any that stays shuts the face, and limits the growth by assumption. A lack of deposition by the precursor alone, or a window's upper end, is therefore no sign that it's stable. In the other limit, if its carbon can also become graphite with no barrier, which may be too easy, the precursor alone first goes on depositing at 100 °C in rev-vdW-DF2. Only bare C atoms and chains become graphite, so any other fragments can jam the face, and delay that by over 100 K. In r²SCAN+rVV10 the equations couldn't be integrated at some temperatures up to 400 °C, which count as giving no growth.", "rev-vdW-DF2": 373.0, "r²SCAN+rVV10": 373.0, "optB88-vdW": 373.0, "RPBE": 498.0}, {"member": "Mo(N(CH3)2)4", "note": "No temperature can be given in rev-vdW-DF2, r²SCAN+rVV10, optB88-vdW and RPBE. With shared crowding, 448 K. The precursor's carbon has no sink in the model's main runs, so any that stays shuts the face, and limits the growth by assumption. A lack of deposition by the precursor alone, or a window's upper end, is therefore no sign that it's stable. In the other limit, if its carbon can also become graphite with no barrier, which may be too easy, the precursor alone first goes on depositing at 225 °C in rev-vdW-DF2. Only bare C atoms and chains become graphite, so any other fragments can jam the face, and delay that by over 100 K. Near or below the simulated amounts of N*, DFT's layers rebuild the face or react, so their saturation is unsure, and a real face may go on reacting."}, {"member": "Mo(PhEt)2", "note": "No temperature can be given in RPBE. Perhaps lower in rev-vdW-DF2 and r²SCAN+rVV10. As the precursor lands, a ligand already lets go of much of its hold on the metal, so its binding includes that, and its first barriers aren't those of the whole molecule. Whether a search finds such a form is partly chance, and can make similar precursors' binding differ by over 2 eV. The precursor's carbon has no sink in the model's main runs, so any that stays shuts the face, and limits the growth by assumption. A lack of deposition by the precursor alone, or a window's upper end, is therefore no sign that it's stable. In the other limit, if its carbon can also become graphite with no barrier, which may be too easy, the precursor alone first goes on depositing at 50 °C in rev-vdW-DF2. Only bare C atoms and chains become graphite, so any other fragments can jam the face, and delay that by over 100 K."}, {"member": "MoCl4", "note": "None up to 923 K in rev-vdW-DF2, r²SCAN+rVV10, optB88-vdW and RPBE."}, {"member": "MoCl5", "note": "None up to 923 K in rev-vdW-DF2, r²SCAN+rVV10, optB88-vdW and RPBE. Near or below the simulated amounts of Cl*, DFT's layers rebuild the face or react, so their saturation is unsure, and a real face may go on reacting."}, {"member": "MoCp(CO)2(NO)", "note": "No temperature can be given in rev-vdW-DF2, r²SCAN+rVV10, optB88-vdW and RPBE. As the precursor lands, a ligand already lets go of much of its hold on the metal, so its binding includes that, and its first barriers aren't those of the whole molecule. Whether a search finds such a form is partly chance, and can make similar precursors' binding differ by over 2 eV. The precursor's carbon has no sink in the model's main runs, so any that stays shuts the face, and limits the growth by assumption. A lack of deposition by the precursor alone, or a window's upper end, is therefore no sign that it's stable. In the other limit, if its carbon can also become graphite with no barrier, which may be too easy, the precursor alone first goes on depositing at 300 °C in rev-vdW-DF2. Only bare C atoms and chains become graphite, so any other fragments can jam the face, and delay that by over 100 K. Near or below the simulated amounts of N*, DFT's layers rebuild the face or react, so their saturation is unsure, and a real face may go on reacting."}, {"member": "MoF6", "note": "None up to 923 K in rev-vdW-DF2, r²SCAN+rVV10, optB88-vdW and RPBE. Near or below the simulated amounts of F*, DFT's layers rebuild the face or react, so their saturation is unsure, and a real face may go on reacting."}, {"member": "MoH2Cp2", "note": "No temperature can be given in rev-vdW-DF2, r²SCAN+rVV10, optB88-vdW and RPBE. As the precursor lands, a ligand already lets go of much of its hold on the metal, so its binding includes that, and its first barriers aren't those of the whole molecule. Whether a search finds such a form is partly chance, and can make similar precursors' binding differ by over 2 eV. The precursor's carbon has no sink in the model's main runs, so any that stays shuts the face, and limits the growth by assumption. A lack of deposition by the precursor alone, or a window's upper end, is therefore no sign that it's stable. In the other limit, if its carbon can also become graphite with no barrier, which may be too easy, the precursor alone first goes on depositing at 125 °C in rev-vdW-DF2. Only bare C atoms and chains become graphite, so any other fragments can jam the face, and delay that by over 100 K."}, {"member": "MoO2(acac)2", "note": "No temperature can be given in rev-vdW-DF2, r²SCAN+rVV10, optB88-vdW and RPBE. As the precursor lands, a ligand already lets go of much of its hold on the metal, so its binding includes that, and its first barriers aren't those of the whole molecule. Whether a search finds such a form is partly chance, and can make similar precursors' binding differ by over 2 eV. The precursor's carbon has no sink in the model's main runs, so any that stays shuts the face, and limits the growth by assumption. A lack of deposition by the precursor alone, or a window's upper end, is therefore no sign that it's stable. In the other limit, if its carbon can also become graphite with no barrier, which may be too easy, the precursor alone first goes on depositing at 475 °C in rev-vdW-DF2. Only bare C atoms and chains become graphite, so any other fragments can jam the face, and delay that by over 100 K."}, {"member": "MoO2Br2", "note": "None up to 923 K in RPBE. MoO2Br leaves as fast as its vapour pressure in the model allows at 525 to 550 °C in r²SCAN+rVV10; 500 to 525 °C in optB88-vdW. That rate is an upper bound, and the pressure can be several powers of ten off, so any etching, onset or end of growth there is unsure. In rev-vdW-DF2 at 250 to 650 °C the cycles leave over 1.5 units of adsorbed oxide on each nm². Its crowding is from DFT's layers, which from 5 or 6 units a nm² are two storeys of linked oxide, so a real face may go on oxidising. Those curves are unsure among O*, and any oxyhalides keep their footprints. ", "rev-vdW-DF2": 748.0, "r²SCAN+rVV10": 898.0, "optB88-vdW": 773.0}, {"member": "MoO2Cl2", "note": "None up to 923 K in rev-vdW-DF2, r²SCAN+rVV10, optB88-vdW and RPBE. MoO2Cl leaves as fast as its vapour pressure in the model allows at 500 °C in r²SCAN+rVV10. That rate is an upper bound, and the pressure can be several powers of ten off, so any etching, onset or end of growth there is unsure. In rev-vdW-DF2 at 125 to 650 °C the cycles leave over 1.5 units of adsorbed oxide on each nm². Its crowding is from DFT's layers, which from 5 or 6 units a nm² are two storeys of linked oxide, so a real face may go on oxidising. Those curves are unsure among O*, and any oxyhalides keep their footprints. "}, {"member": "MoO2I2", "note": "None up to 923 K in RPBE. MoO2I or MoO3 leaves as fast as its vapour pressure in the model allows at 550 and 650 °C in rev-vdW-DF2; 550 to 650 °C in optB88-vdW. That rate is an upper bound, and the pressure can be several powers of ten off, so any etching, onset or end of growth there is unsure. In rev-vdW-DF2 MoO2I2's dose is over 10,000 times its vapour pressure at 50 to 75 °C, so it would probably just condense there. The model doesn't let it, so any growth there may be false. In rev-vdW-DF2 at 225 to 650 °C the cycles leave over 1.5 units of adsorbed oxide on each nm². Its crowding is from DFT's layers, which from 5 or 6 units a nm² are two storeys of linked oxide, so a real face may go on oxidising. Those curves are unsure among O*, and any oxyhalides keep their footprints. ", "rev-vdW-DF2": 523.0, "r²SCAN+rVV10": 573.0, "optB88-vdW": 498.0}, {"member": "MoOCl4", "note": "None up to 923 K in rev-vdW-DF2, r²SCAN+rVV10, optB88-vdW and RPBE."}]}, {"quantity": "the lowest temperature at which one dose of the precursor by itself leaves a C atom a nm² in broken ligands, in K", "methods_and_checks": ["Our own mean-field simulations of thermal ALD on one face of the film, every 25 °C from 50 to 650 °C, with rate constants from plane-wave DFT: rev-vdW-DF2's structures and vibrations, and each functional's single points. Doses are 10 Pa of the precursor for 2 s and 100 Pa of each co-reactant for 10 s. optB88-vdW is close kin to rev-vdW-DF2, and RPBE has no dispersion, which can give a molecule a false barrier to landing. The model has only the film's own surface and buries free carbon only where a quantity says so, so it can miss the decomposition that ends a real window. It assumes that by-products never return, so that an uphill cycle can run, that a dose of Si or B limits itself, and that just one layer of a compound film can react in a cycle, and mixes freely. It also assumes that H and a co-reactant's own species don't crowd the precursor's, though in DFT's layers they do. Many windows rest on that, so a note gives rev-vdW-DF2's value with shared crowding where it differs. Each cycle has its own list of steps, whose choice can change a carbon-bearing precursor's growth hundreds of times, and decide whether there is any. A full layer can jam, since a step's products need their whole size in it, which can give a false lack of growth. Growth can be very sensitive to those sizes: making one residue 7% smaller cut one cycle's a hundredfold, and giving fragments that differ only in H their own sizes, in place of one, moved some onsets by over 200 K, in several functionals alike. Growth counts as the film's where it's near its composition, the precursor doesn't go on depositing with its residues, and no one foreign solid stays favoured, with over one atom a nm² of its foreign elements on the face, through all the doses (in unlimited growth, the precursor's) of the last cycle, or of most of the last ones where they swing. One usually is after some dose, so a real film may be impure. Growth doesn't count as self-limited where a longer dose of the precursor, or of a co-reactant with Al or Zn, was found to raise the deposit steeply, to several layers. All four functionals put every checked deposition from a halide, a carbonyl or RuO4 too far uphill, by about half of its enthalpy's mean size, so a lack of growth, or etching, may be false even where they agree. This model missed our pass mark against published processes (70% of each outcome right, and temperatures within 50 K, better than guessing their median and 75% in order). So did an earlier version, whose cases guided its changes. It ran at its own doses, on flat faces, and is fitted to no case, but wasn't built blind to any. Growth counted, self-limited or not, at any temperature that the paper tried, unless one foreign solid stayed favoured. The figures are rev-vdW-DF2's. Its new cases are too few for a pass. Of 6 processes that grew the metal, it grew it in 3, but all of those are just old cases with one more dose. In 6 that grew an oxide or a nitride, it grew no metal, but nothing else either. For 7 precursors, its temperatures of decomposition were a mean 219 K from the published ones (42% of the absolute temperature; +162 K with its sign), or 120 K (23%; +40 K) if their carbon can become graphite, against 85 K for guessing their median. Many of the published ones are only upper bounds, and one is disputed. On the old cases, which are no test of the changes, it grew the metal in 19 of the 24 that did (RPBE in 4, and rev-vdW-DF2 in 2 if every adsorbate crowds every other), and wrongly in 3 of the 11 that didn't. It was off by 78 K (16%; +58 K) in 18 lowest reported temperatures of growth, against 47 K for guessing, and by 267 K (50%; +255 K) in 8 of decomposition, or 126 K (24%; +37 K) with graphite, against 86 K. Temperatures outside 50 to 650 °C count as those ends, and without graphite 9 of the 15 precursors didn't decompose below 650 °C. Most of the processes that grew the metal burn the ligands of Ru, Rh or Ir, and none confirms the model's growth from a chloride, or of a silicide or an aluminide. The model also missed our pass mark on published processes for Co, Cu, Ni, Pt, W and four nitrides, with no silicide or aluminide among them. They were listed beforehand, but the model was then changed after runs on closely related cycles, and a few weren't calculated. In rev-vdW-DF2 it grew the metal in 13 of 15 that did (7 if every adsorbate crowds every other, and 4 in RPBE), though two of those were only a Cu precursor's own decomposition. The count stayed at 13 until more of nitrogen's steps were added, which made it 14, but that came after these results had been seen, so the gain is no test. It grew the metal in just 2 of 12 more that had been set aside as poorer tests. It grew a conducting nitride in 2 of 10 that did, and only from 450 °C. Of 28 that gave an oxide, another nitride or nothing, it wrongly grew the conductor in 11 (4 with that crowding), and nothing in 14. With O₂ or O₃ as the only co-reactant, all 12 processes of Co, Cu, Ni and W really gave oxides, but it gave the metal in 7. It was off by a mean 122 K (23% of the absolute temperature; +89 K with its sign) in 11 lowest reported temperatures of growth, most of all on the nitrides, against 79 K for guessing their median. In 11 temperatures of decomposition, many only bounds and none on Cu or Ni, it was off by 264 K (51%; +264 K), or 135 K (26%; +84 K) with graphite, against 66 K. Those figures count as 650 °C the 2 that didn't grow below that, and the 7 that didn't decompose (1 with graphite)."], "members": [{"member": "Mo((CH3)3CN)2(N(CH3)2)2", "note": "None up to 923 K in RPBE. Perhaps lower in rev-vdW-DF2, r²SCAN+rVV10 and optB88-vdW. The precursor's carbon has no sink in the model's main runs, so any that stays shuts the face, and limits the growth by assumption. A lack of deposition by the precursor alone, or a window's upper end, is therefore no sign that it's stable. In the other limit, if its carbon can also become graphite with no barrier, which may be too easy, the precursor alone first goes on depositing at 225 °C in rev-vdW-DF2. Only bare C atoms and chains become graphite, so any other fragments can jam the face, and delay that by over 100 K. Near or below the simulated amounts of N*, DFT's layers rebuild the face or react, so their saturation is unsure, and a real face may go on reacting."}, {"member": "Mo(C6H6)2", "note": "None up to 923 K in RPBE. Perhaps lower in rev-vdW-DF2, r²SCAN+rVV10 and optB88-vdW. The precursor's carbon has no sink in the model's main runs, so any that stays shuts the face, and limits the growth by assumption. A lack of deposition by the precursor alone, or a window's upper end, is therefore no sign that it's stable. In the other limit, if its carbon can also become graphite with no barrier, which may be too easy, the precursor alone first goes on depositing at 250 °C in rev-vdW-DF2. Only bare C atoms and chains become graphite, so any other fragments can jam the face, and delay that by over 100 K."}, {"member": "Mo(CH2CHCH2)Cp(CO)2", "note": "Perhaps lower in rev-vdW-DF2, r²SCAN+rVV10, optB88-vdW and RPBE. As the precursor lands, a ligand already lets go of much of its hold on the metal, so its binding includes that, and its first barriers aren't those of the whole molecule. Whether a search finds such a form is partly chance, and can make similar precursors' binding differ by over 2 eV. The precursor's carbon has no sink in the model's main runs, so any that stays shuts the face, and limits the growth by assumption. A lack of deposition by the precursor alone, or a window's upper end, is therefore no sign that it's stable. In the other limit, if its carbon can also become graphite with no barrier, which may be too easy, the precursor alone first goes on depositing at 150 °C in rev-vdW-DF2. Only bare C atoms and chains become graphite, so any other fragments can jam the face, and delay that by over 100 K."}, {"member": "Mo(CO)6", "note": "The precursor's carbon has no sink in the model's main runs, so any that stays shuts the face, and limits the growth by assumption. A lack of deposition by the precursor alone, or a window's upper end, is therefore no sign that it's stable. In the other limit, if its carbon can also become graphite with no barrier, which may be too easy, the precursor alone first goes on depositing at 100 °C in rev-vdW-DF2. Only bare C atoms and chains become graphite, so any other fragments can jam the face, and delay that by over 100 K. In r²SCAN+rVV10 the equations couldn't be integrated at some temperatures up to 400 °C, which count as giving no growth.", "rev-vdW-DF2": 373.0, "r²SCAN+rVV10": 373.0, "optB88-vdW": 373.0}, {"member": "Mo(N(CH3)2)4", "note": "Perhaps lower in rev-vdW-DF2, r²SCAN+rVV10, optB88-vdW and RPBE. The precursor's carbon has no sink in the model's main runs, so any that stays shuts the face, and limits the growth by assumption. A lack of deposition by the precursor alone, or a window's upper end, is therefore no sign that it's stable. In the other limit, if its carbon can also become graphite with no barrier, which may be too easy, the precursor alone first goes on depositing at 225 °C in rev-vdW-DF2. Only bare C atoms and chains become graphite, so any other fragments can jam the face, and delay that by over 100 K. Near or below the simulated amounts of N*, DFT's layers rebuild the face or react, so their saturation is unsure, and a real face may go on reacting."}, {"member": "Mo(PhEt)2", "note": "None up to 923 K in RPBE. Perhaps lower in rev-vdW-DF2, r²SCAN+rVV10 and optB88-vdW. As the precursor lands, a ligand already lets go of much of its hold on the metal, so its binding includes that, and its first barriers aren't those of the whole molecule. Whether a search finds such a form is partly chance, and can make similar precursors' binding differ by over 2 eV. The precursor's carbon has no sink in the model's main runs, so any that stays shuts the face, and limits the growth by assumption. A lack of deposition by the precursor alone, or a window's upper end, is therefore no sign that it's stable. In the other limit, if its carbon can also become graphite with no barrier, which may be too easy, the precursor alone first goes on depositing at 50 °C in rev-vdW-DF2. Only bare C atoms and chains become graphite, so any other fragments can jam the face, and delay that by over 100 K."}, {"member": "MoCp(CO)2(NO)", "note": "As the precursor lands, a ligand already lets go of much of its hold on the metal, so its binding includes that, and its first barriers aren't those of the whole molecule. Whether a search finds such a form is partly chance, and can make similar precursors' binding differ by over 2 eV. The precursor's carbon has no sink in the model's main runs, so any that stays shuts the face, and limits the growth by assumption. A lack of deposition by the precursor alone, or a window's upper end, is therefore no sign that it's stable. In the other limit, if its carbon can also become graphite with no barrier, which may be too easy, the precursor alone first goes on depositing at 300 °C in rev-vdW-DF2. Only bare C atoms and chains become graphite, so any other fragments can jam the face, and delay that by over 100 K. Near or below the simulated amounts of N*, DFT's layers rebuild the face or react, so their saturation is unsure, and a real face may go on reacting.", "rev-vdW-DF2": 373.0, "RPBE": 423.0}, {"member": "MoH2Cp2", "note": "Perhaps lower in rev-vdW-DF2, r²SCAN+rVV10, optB88-vdW and RPBE. With shared crowding, 373 K. As the precursor lands, a ligand already lets go of much of its hold on the metal, so its binding includes that, and its first barriers aren't those of the whole molecule. Whether a search finds such a form is partly chance, and can make similar precursors' binding differ by over 2 eV. The precursor's carbon has no sink in the model's main runs, so any that stays shuts the face, and limits the growth by assumption. A lack of deposition by the precursor alone, or a window's upper end, is therefore no sign that it's stable. In the other limit, if its carbon can also become graphite with no barrier, which may be too easy, the precursor alone first goes on depositing at 125 °C in rev-vdW-DF2. Only bare C atoms and chains become graphite, so any other fragments can jam the face, and delay that by over 100 K."}, {"member": "MoO2(acac)2", "note": "Perhaps lower in rev-vdW-DF2, r²SCAN+rVV10, optB88-vdW and RPBE. As the precursor lands, a ligand already lets go of much of its hold on the metal, so its binding includes that, and its first barriers aren't those of the whole molecule. Whether a search finds such a form is partly chance, and can make similar precursors' binding differ by over 2 eV. The precursor's carbon has no sink in the model's main runs, so any that stays shuts the face, and limits the growth by assumption. A lack of deposition by the precursor alone, or a window's upper end, is therefore no sign that it's stable. In the other limit, if its carbon can also become graphite with no barrier, which may be too easy, the precursor alone first goes on depositing at 475 °C in rev-vdW-DF2. Only bare C atoms and chains become graphite, so any other fragments can jam the face, and delay that by over 100 K."}]}, {"quantity": "the lowest temperature at which the precursor by itself goes on depositing if its carbon can also become graphite with no barrier, in K", "methods_and_checks": ["Our own mean-field simulations of thermal ALD on one face of the film, every 25 °C from 50 to 650 °C, with rate constants from plane-wave DFT: rev-vdW-DF2's structures and vibrations, and each functional's single points. Doses are 10 Pa of the precursor for 2 s and 100 Pa of each co-reactant for 10 s. optB88-vdW is close kin to rev-vdW-DF2, and RPBE has no dispersion, which can give a molecule a false barrier to landing. The model has only the film's own surface and buries free carbon only where a quantity says so, so it can miss the decomposition that ends a real window. It assumes that by-products never return, so that an uphill cycle can run, that a dose of Si or B limits itself, and that just one layer of a compound film can react in a cycle, and mixes freely. It also assumes that H and a co-reactant's own species don't crowd the precursor's, though in DFT's layers they do. Many windows rest on that, so a note gives rev-vdW-DF2's value with shared crowding where it differs. Each cycle has its own list of steps, whose choice can change a carbon-bearing precursor's growth hundreds of times, and decide whether there is any. A full layer can jam, since a step's products need their whole size in it, which can give a false lack of growth. Growth can be very sensitive to those sizes: making one residue 7% smaller cut one cycle's a hundredfold, and giving fragments that differ only in H their own sizes, in place of one, moved some onsets by over 200 K, in several functionals alike. Growth counts as the film's where it's near its composition, the precursor doesn't go on depositing with its residues, and no one foreign solid stays favoured, with over one atom a nm² of its foreign elements on the face, through all the doses (in unlimited growth, the precursor's) of the last cycle, or of most of the last ones where they swing. One usually is after some dose, so a real film may be impure. Growth doesn't count as self-limited where a longer dose of the precursor, or of a co-reactant with Al or Zn, was found to raise the deposit steeply, to several layers. All four functionals put every checked deposition from a halide, a carbonyl or RuO4 too far uphill, by about half of its enthalpy's mean size, so a lack of growth, or etching, may be false even where they agree. This model missed our pass mark against published processes (70% of each outcome right, and temperatures within 50 K, better than guessing their median and 75% in order). So did an earlier version, whose cases guided its changes. It ran at its own doses, on flat faces, and is fitted to no case, but wasn't built blind to any. Growth counted, self-limited or not, at any temperature that the paper tried, unless one foreign solid stayed favoured. The figures are rev-vdW-DF2's. Its new cases are too few for a pass. Of 6 processes that grew the metal, it grew it in 3, but all of those are just old cases with one more dose. In 6 that grew an oxide or a nitride, it grew no metal, but nothing else either. For 7 precursors, its temperatures of decomposition were a mean 219 K from the published ones (42% of the absolute temperature; +162 K with its sign), or 120 K (23%; +40 K) if their carbon can become graphite, against 85 K for guessing their median. Many of the published ones are only upper bounds, and one is disputed. On the old cases, which are no test of the changes, it grew the metal in 19 of the 24 that did (RPBE in 4, and rev-vdW-DF2 in 2 if every adsorbate crowds every other), and wrongly in 3 of the 11 that didn't. It was off by 78 K (16%; +58 K) in 18 lowest reported temperatures of growth, against 47 K for guessing, and by 267 K (50%; +255 K) in 8 of decomposition, or 126 K (24%; +37 K) with graphite, against 86 K. Temperatures outside 50 to 650 °C count as those ends, and without graphite 9 of the 15 precursors didn't decompose below 650 °C. Most of the processes that grew the metal burn the ligands of Ru, Rh or Ir, and none confirms the model's growth from a chloride, or of a silicide or an aluminide. The model also missed our pass mark on published processes for Co, Cu, Ni, Pt, W and four nitrides, with no silicide or aluminide among them. They were listed beforehand, but the model was then changed after runs on closely related cycles, and a few weren't calculated. In rev-vdW-DF2 it grew the metal in 13 of 15 that did (7 if every adsorbate crowds every other, and 4 in RPBE), though two of those were only a Cu precursor's own decomposition. The count stayed at 13 until more of nitrogen's steps were added, which made it 14, but that came after these results had been seen, so the gain is no test. It grew the metal in just 2 of 12 more that had been set aside as poorer tests. It grew a conducting nitride in 2 of 10 that did, and only from 450 °C. Of 28 that gave an oxide, another nitride or nothing, it wrongly grew the conductor in 11 (4 with that crowding), and nothing in 14. With O₂ or O₃ as the only co-reactant, all 12 processes of Co, Cu, Ni and W really gave oxides, but it gave the metal in 7. It was off by a mean 122 K (23% of the absolute temperature; +89 K with its sign) in 11 lowest reported temperatures of growth, most of all on the nitrides, against 79 K for guessing their median. In 11 temperatures of decomposition, many only bounds and none on Cu or Ni, it was off by 264 K (51%; +264 K), or 135 K (26%; +84 K) with graphite, against 66 K. Those figures count as 650 °C the 2 that didn't grow below that, and the 7 that didn't decompose (1 with graphite)."], "members": [{"member": "Mo((CH3)3CN)2(N(CH3)2)2", "note": "No temperature can be given in RPBE. The precursor's carbon has no sink in the model's main runs, so any that stays shuts the face, and limits the growth by assumption. A lack of deposition by the precursor alone, or a window's upper end, is therefore no sign that it's stable. In the other limit, if its carbon can also become graphite with no barrier, which may be too easy, the precursor alone first goes on depositing at 225 °C in rev-vdW-DF2. Only bare C atoms and chains become graphite, so any other fragments can jam the face, and delay that by over 100 K. Near or below the simulated amounts of N*, DFT's layers rebuild the face or react, so their saturation is unsure, and a real face may go on reacting.", "rev-vdW-DF2": 498.0, "r²SCAN+rVV10": 523.0, "optB88-vdW": 523.0}, {"member": "Mo(C6H6)2", "note": "No temperature can be given in RPBE. The precursor's carbon has no sink in the model's main runs, so any that stays shuts the face, and limits the growth by assumption. A lack of deposition by the precursor alone, or a window's upper end, is therefore no sign that it's stable. In the other limit, if its carbon can also become graphite with no barrier, which may be too easy, the precursor alone first goes on depositing at 250 °C in rev-vdW-DF2. Only bare C atoms and chains become graphite, so any other fragments can jam the face, and delay that by over 100 K.", "rev-vdW-DF2": 523.0, "r²SCAN+rVV10": 573.0, "optB88-vdW": 498.0}, {"member": "Mo(CH2CHCH2)Cp(CO)2", "note": "No temperature can be given in RPBE. With shared crowding, 448 K. As the precursor lands, a ligand already lets go of much of its hold on the metal, so its binding includes that, and its first barriers aren't those of the whole molecule. Whether a search finds such a form is partly chance, and can make similar precursors' binding differ by over 2 eV. The precursor's carbon has no sink in the model's main runs, so any that stays shuts the face, and limits the growth by assumption. A lack of deposition by the precursor alone, or a window's upper end, is therefore no sign that it's stable. In the other limit, if its carbon can also become graphite with no barrier, which may be too easy, the precursor alone first goes on depositing at 150 °C in rev-vdW-DF2. Only bare C atoms and chains become graphite, so any other fragments can jam the face, and delay that by over 100 K.", "rev-vdW-DF2": 423.0, "r²SCAN+rVV10": 423.0, "optB88-vdW": 423.0}, {"member": "Mo(CO)6", "note": "The precursor's carbon has no sink in the model's main runs, so any that stays shuts the face, and limits the growth by assumption. A lack of deposition by the precursor alone, or a window's upper end, is therefore no sign that it's stable. In the other limit, if its carbon can also become graphite with no barrier, which may be too easy, the precursor alone first goes on depositing at 100 °C in rev-vdW-DF2. Only bare C atoms and chains become graphite, so any other fragments can jam the face, and delay that by over 100 K. In r²SCAN+rVV10 the equations couldn't be integrated at some temperatures up to 400 °C, which count as giving no growth.", "rev-vdW-DF2": 373.0, "r²SCAN+rVV10": 373.0, "optB88-vdW": 373.0, "RPBE": 498.0}, {"member": "Mo(N(CH3)2)4", "note": "No temperature can be given in RPBE. Perhaps lower in optB88-vdW. The precursor's carbon has no sink in the model's main runs, so any that stays shuts the face, and limits the growth by assumption. A lack of deposition by the precursor alone, or a window's upper end, is therefore no sign that it's stable. In the other limit, if its carbon can also become graphite with no barrier, which may be too easy, the precursor alone first goes on depositing at 225 °C in rev-vdW-DF2. Only bare C atoms and chains become graphite, so any other fragments can jam the face, and delay that by over 100 K. Near or below the simulated amounts of N*, DFT's layers rebuild the face or react, so their saturation is unsure, and a real face may go on reacting.", "rev-vdW-DF2": 498.0, "r²SCAN+rVV10": 523.0}, {"member": "Mo(PhEt)2", "note": "No temperature can be given in RPBE. Perhaps lower in rev-vdW-DF2 and r²SCAN+rVV10. As the precursor lands, a ligand already lets go of much of its hold on the metal, so its binding includes that, and its first barriers aren't those of the whole molecule. Whether a search finds such a form is partly chance, and can make similar precursors' binding differ by over 2 eV. The precursor's carbon has no sink in the model's main runs, so any that stays shuts the face, and limits the growth by assumption. A lack of deposition by the precursor alone, or a window's upper end, is therefore no sign that it's stable. In the other limit, if its carbon can also become graphite with no barrier, which may be too easy, the precursor alone first goes on depositing at 50 °C in rev-vdW-DF2. Only bare C atoms and chains become graphite, so any other fragments can jam the face, and delay that by over 100 K."}, {"member": "MoCp(CO)2(NO)", "note": "With shared crowding, 598 K. As the precursor lands, a ligand already lets go of much of its hold on the metal, so its binding includes that, and its first barriers aren't those of the whole molecule. Whether a search finds such a form is partly chance, and can make similar precursors' binding differ by over 2 eV. The precursor's carbon has no sink in the model's main runs, so any that stays shuts the face, and limits the growth by assumption. A lack of deposition by the precursor alone, or a window's upper end, is therefore no sign that it's stable. In the other limit, if its carbon can also become graphite with no barrier, which may be too easy, the precursor alone first goes on depositing at 300 °C in rev-vdW-DF2. Only bare C atoms and chains become graphite, so any other fragments can jam the face, and delay that by over 100 K. Near or below the simulated amounts of N*, DFT's layers rebuild the face or react, so their saturation is unsure, and a real face may go on reacting.", "rev-vdW-DF2": 573.0, "r²SCAN+rVV10": 598.0, "optB88-vdW": 498.0, "RPBE": 673.0}, {"member": "MoH2Cp2", "note": "As the precursor lands, a ligand already lets go of much of its hold on the metal, so its binding includes that, and its first barriers aren't those of the whole molecule. Whether a search finds such a form is partly chance, and can make similar precursors' binding differ by over 2 eV. The precursor's carbon has no sink in the model's main runs, so any that stays shuts the face, and limits the growth by assumption. A lack of deposition by the precursor alone, or a window's upper end, is therefore no sign that it's stable. In the other limit, if its carbon can also become graphite with no barrier, which may be too easy, the precursor alone first goes on depositing at 125 °C in rev-vdW-DF2. Only bare C atoms and chains become graphite, so any other fragments can jam the face, and delay that by over 100 K.", "r²SCAN+rVV10": 423.0, "optB88-vdW": 423.0, "RPBE": 448.0}, {"member": "MoO2(acac)2", "note": "As the precursor lands, a ligand already lets go of much of its hold on the metal, so its binding includes that, and its first barriers aren't those of the whole molecule. Whether a search finds such a form is partly chance, and can make similar precursors' binding differ by over 2 eV. The precursor's carbon has no sink in the model's main runs, so any that stays shuts the face, and limits the growth by assumption. A lack of deposition by the precursor alone, or a window's upper end, is therefore no sign that it's stable. In the other limit, if its carbon can also become graphite with no barrier, which may be too easy, the precursor alone first goes on depositing at 475 °C in rev-vdW-DF2. Only bare C atoms and chains become graphite, so any other fragments can jam the face, and delay that by over 100 K.", "rev-vdW-DF2": 748.0, "r²SCAN+rVV10": 773.0, "optB88-vdW": 548.0, "RPBE": 623.0}]}, {"quantity": "the width of the film's window of self-limited growth up to 400 °C, in K (25 for each temperature in it)", "methods_and_checks": ["Our own mean-field simulations of thermal ALD on one face of the film, every 25 °C from 50 to 650 °C, with rate constants from plane-wave DFT: rev-vdW-DF2's structures and vibrations, and each functional's single points. Doses are 10 Pa of the precursor for 2 s and 100 Pa of each co-reactant for 10 s. optB88-vdW is close kin to rev-vdW-DF2, and RPBE has no dispersion, which can give a molecule a false barrier to landing. The model has only the film's own surface and buries free carbon only where a quantity says so, so it can miss the decomposition that ends a real window. It assumes that by-products never return, so that an uphill cycle can run, that a dose of Si or B limits itself, and that just one layer of a compound film can react in a cycle, and mixes freely. It also assumes that H and a co-reactant's own species don't crowd the precursor's, though in DFT's layers they do. Many windows rest on that, so a note gives rev-vdW-DF2's value with shared crowding where it differs. Each cycle has its own list of steps, whose choice can change a carbon-bearing precursor's growth hundreds of times, and decide whether there is any. A full layer can jam, since a step's products need their whole size in it, which can give a false lack of growth. Growth can be very sensitive to those sizes: making one residue 7% smaller cut one cycle's a hundredfold, and giving fragments that differ only in H their own sizes, in place of one, moved some onsets by over 200 K, in several functionals alike. Growth counts as the film's where it's near its composition, the precursor doesn't go on depositing with its residues, and no one foreign solid stays favoured, with over one atom a nm² of its foreign elements on the face, through all the doses (in unlimited growth, the precursor's) of the last cycle, or of most of the last ones where they swing. One usually is after some dose, so a real film may be impure. Growth doesn't count as self-limited where a longer dose of the precursor, or of a co-reactant with Al or Zn, was found to raise the deposit steeply, to several layers. All four functionals put every checked deposition from a halide, a carbonyl or RuO4 too far uphill, by about half of its enthalpy's mean size, so a lack of growth, or etching, may be false even where they agree. This model missed our pass mark against published processes (70% of each outcome right, and temperatures within 50 K, better than guessing their median and 75% in order). So did an earlier version, whose cases guided its changes. It ran at its own doses, on flat faces, and is fitted to no case, but wasn't built blind to any. Growth counted, self-limited or not, at any temperature that the paper tried, unless one foreign solid stayed favoured. The figures are rev-vdW-DF2's. Its new cases are too few for a pass. Of 6 processes that grew the metal, it grew it in 3, but all of those are just old cases with one more dose. In 6 that grew an oxide or a nitride, it grew no metal, but nothing else either. For 7 precursors, its temperatures of decomposition were a mean 219 K from the published ones (42% of the absolute temperature; +162 K with its sign), or 120 K (23%; +40 K) if their carbon can become graphite, against 85 K for guessing their median. Many of the published ones are only upper bounds, and one is disputed. On the old cases, which are no test of the changes, it grew the metal in 19 of the 24 that did (RPBE in 4, and rev-vdW-DF2 in 2 if every adsorbate crowds every other), and wrongly in 3 of the 11 that didn't. It was off by 78 K (16%; +58 K) in 18 lowest reported temperatures of growth, against 47 K for guessing, and by 267 K (50%; +255 K) in 8 of decomposition, or 126 K (24%; +37 K) with graphite, against 86 K. Temperatures outside 50 to 650 °C count as those ends, and without graphite 9 of the 15 precursors didn't decompose below 650 °C. Most of the processes that grew the metal burn the ligands of Ru, Rh or Ir, and none confirms the model's growth from a chloride, or of a silicide or an aluminide. The model also missed our pass mark on published processes for Co, Cu, Ni, Pt, W and four nitrides, with no silicide or aluminide among them. They were listed beforehand, but the model was then changed after runs on closely related cycles, and a few weren't calculated. In rev-vdW-DF2 it grew the metal in 13 of 15 that did (7 if every adsorbate crowds every other, and 4 in RPBE), though two of those were only a Cu precursor's own decomposition. The count stayed at 13 until more of nitrogen's steps were added, which made it 14, but that came after these results had been seen, so the gain is no test. It grew the metal in just 2 of 12 more that had been set aside as poorer tests. It grew a conducting nitride in 2 of 10 that did, and only from 450 °C. Of 28 that gave an oxide, another nitride or nothing, it wrongly grew the conductor in 11 (4 with that crowding), and nothing in 14. With O₂ or O₃ as the only co-reactant, all 12 processes of Co, Cu, Ni and W really gave oxides, but it gave the metal in 7. It was off by a mean 122 K (23% of the absolute temperature; +89 K with its sign) in 11 lowest reported temperatures of growth, most of all on the nitrides, against 79 K for guessing their median. In 11 temperatures of decomposition, many only bounds and none on Cu or Ni, it was off by 264 K (51%; +264 K), or 135 K (26%; +84 K) with graphite, against 66 K. Those figures count as 650 °C the 2 that didn't grow below that, and the 7 that didn't decompose (1 with graphite)."], "members": [{"member": "Mo((CH3)3CN)2(N(CH3)2)2", "note": "The precursor's carbon has no sink in the model's main runs, so any that stays shuts the face, and limits the growth by assumption. A lack of deposition by the precursor alone, or a window's upper end, is therefore no sign that it's stable. In the other limit, if its carbon can also become graphite with no barrier, which may be too easy, the precursor alone first goes on depositing at 225 °C in rev-vdW-DF2. Only bare C atoms and chains become graphite, so any other fragments can jam the face, and delay that by over 100 K. Near or below the simulated amounts of N*, DFT's layers rebuild the face or react, so their saturation is unsure, and a real face may go on reacting.", "rev-vdW-DF2": 0.0, "r²SCAN+rVV10": 0.0, "optB88-vdW": 0.0, "RPBE": 0.0}, {"member": "Mo(C6H6)2", "note": "The precursor's carbon has no sink in the model's main runs, so any that stays shuts the face, and limits the growth by assumption. A lack of deposition by the precursor alone, or a window's upper end, is therefore no sign that it's stable. In the other limit, if its carbon can also become graphite with no barrier, which may be too easy, the precursor alone first goes on depositing at 250 °C in rev-vdW-DF2. Only bare C atoms and chains become graphite, so any other fragments can jam the face, and delay that by over 100 K. Near or below the simulated amounts of N*, DFT's layers rebuild the face or react, so their saturation is unsure, and a real face may go on reacting.", "rev-vdW-DF2": 0.0, "r²SCAN+rVV10": 0.0, "optB88-vdW": 0.0, "RPBE": 0.0}, {"member": "Mo(CH2CHCH2)Cp(CO)2", "note": "As the precursor lands, a ligand already lets go of much of its hold on the metal, so its binding includes that, and its first barriers aren't those of the whole molecule. Whether a search finds such a form is partly chance, and can make similar precursors' binding differ by over 2 eV. The precursor's carbon has no sink in the model's main runs, so any that stays shuts the face, and limits the growth by assumption. A lack of deposition by the precursor alone, or a window's upper end, is therefore no sign that it's stable. In the other limit, if its carbon can also become graphite with no barrier, which may be too easy, the precursor alone first goes on depositing at 150 °C in rev-vdW-DF2. Only bare C atoms and chains become graphite, so any other fragments can jam the face, and delay that by over 100 K. Near or below the simulated amounts of N*, DFT's layers rebuild the face or react, so their saturation is unsure, and a real face may go on reacting.", "rev-vdW-DF2": 0.0, "r²SCAN+rVV10": 0.0, "optB88-vdW": 0.0, "RPBE": 0.0}, {"member": "Mo(CO)6", "note": "The precursor's carbon has no sink in the model's main runs, so any that stays shuts the face, and limits the growth by assumption. A lack of deposition by the precursor alone, or a window's upper end, is therefore no sign that it's stable. In the other limit, if its carbon can also become graphite with no barrier, which may be too easy, the precursor alone first goes on depositing at 100 °C in rev-vdW-DF2. Only bare C atoms and chains become graphite, so any other fragments can jam the face, and delay that by over 100 K. In r²SCAN+rVV10 the equations couldn't be integrated at some temperatures up to 400 °C, which count as giving no growth. Growth counts as self-limited at 200 °C in optB88-vdW, though it's unlimited at a lower temperature. Only thresholds tell the two apart, so it may still rise in step with the dose. Near or below the simulated amounts of N*, DFT's layers rebuild the face or react, so their saturation is unsure, and a real face may go on reacting.", "rev-vdW-DF2": 0.0, "r²SCAN+rVV10": 0.0, "optB88-vdW": 0.0, "RPBE": 0.0}, {"member": "Mo(N(CH3)2)4", "note": "The precursor's carbon has no sink in the model's main runs, so any that stays shuts the face, and limits the growth by assumption. A lack of deposition by the precursor alone, or a window's upper end, is therefore no sign that it's stable. In the other limit, if its carbon can also become graphite with no barrier, which may be too easy, the precursor alone first goes on depositing at 225 °C in rev-vdW-DF2. Only bare C atoms and chains become graphite, so any other fragments can jam the face, and delay that by over 100 K. Near or below the simulated amounts of N*, DFT's layers rebuild the face or react, so their saturation is unsure, and a real face may go on reacting.", "rev-vdW-DF2": 0.0, "r²SCAN+rVV10": 0.0, "optB88-vdW": 0.0, "RPBE": 0.0}, {"member": "Mo(PhEt)2", "note": "As the precursor lands, a ligand already lets go of much of its hold on the metal, so its binding includes that, and its first barriers aren't those of the whole molecule. Whether a search finds such a form is partly chance, and can make similar precursors' binding differ by over 2 eV. The precursor's carbon has no sink in the model's main runs, so any that stays shuts the face, and limits the growth by assumption. A lack of deposition by the precursor alone, or a window's upper end, is therefore no sign that it's stable. In the other limit, if its carbon can also become graphite with no barrier, which may be too easy, the precursor alone first goes on depositing at 50 °C in rev-vdW-DF2. Only bare C atoms and chains become graphite, so any other fragments can jam the face, and delay that by over 100 K. Growth counts as self-limited at 400 to 450 °C in rev-vdW-DF2; 100, 150 and 425 to 475 °C in r²SCAN+rVV10, though it's unlimited at a lower temperature. Only thresholds tell the two apart, so it may still rise in step with the dose. At 350 °C in optB88-vdW, where no growth is given, Mo starts to deposit within 200 more cycles, though perhaps not as the pure film. A functional was run so long at one temperature at most, so growth may start late at others too. Near or below the simulated amounts of N*, DFT's layers rebuild the face or react, so their saturation is unsure, and a real face may go on reacting.", "rev-vdW-DF2": 0.0, "r²SCAN+rVV10": 0.0, "optB88-vdW": 0.0, "RPBE": 0.0}, {"member": "MoCl4", "note": "With shared crowding, 0 K. At 350 °C rev-vdW-DF2 favours solid MoCl2 after MoCl4, by 0.15 eV an atom; and MoN after NH3, by 0.16 eV an atom. The model keeps such atoms on top, for another dose to remove, so a real film may be less pure, or that solid. Up to 400 °C the film is etched as MoCl3 in only some functionals (375 to 400 °C in RPBE), so that may be their error. At 375 °C that gas's vapour pressure is about 1e-4 Pa in rev-vdW-DF2, 1e-5 Pa in r²SCAN+rVV10, 1e-5 Pa in optB88-vdW and 1e8 Pa in RPBE. Near or below the simulated amounts of N*, DFT's layers rebuild the face or react, so their saturation is unsure, and a real face may go on reacting.", "rev-vdW-DF2": 125.0, "r²SCAN+rVV10": 75.0, "optB88-vdW": 75.0, "RPBE": 175.0}, {"member": "MoCl5", "note": "Near or below the simulated amounts of Cl* and N*, DFT's layers rebuild the face or react, so their saturation is unsure, and a real face may go on reacting.", "rev-vdW-DF2": 0.0, "r²SCAN+rVV10": 0.0, "optB88-vdW": 0.0, "RPBE": 0.0}, {"member": "MoCp(CO)2(NO)", "note": "As the precursor lands, a ligand already lets go of much of its hold on the metal, so its binding includes that, and its first barriers aren't those of the whole molecule. Whether a search finds such a form is partly chance, and can make similar precursors' binding differ by over 2 eV. The precursor's carbon has no sink in the model's main runs, so any that stays shuts the face, and limits the growth by assumption. A lack of deposition by the precursor alone, or a window's upper end, is therefore no sign that it's stable. In the other limit, if its carbon can also become graphite with no barrier, which may be too easy, the precursor alone first goes on depositing at 300 °C in rev-vdW-DF2. Only bare C atoms and chains become graphite, so any other fragments can jam the face, and delay that by over 100 K. Near or below the simulated amounts of N*, DFT's layers rebuild the face or react, so their saturation is unsure, and a real face may go on reacting.", "rev-vdW-DF2": 0.0, "r²SCAN+rVV10": 0.0, "optB88-vdW": 0.0, "RPBE": 0.0}, {"member": "MoF6", "note": "Near or below the simulated amounts of F* and N*, DFT's layers rebuild the face or react, so their saturation is unsure, and a real face may go on reacting.", "rev-vdW-DF2": 0.0, "r²SCAN+rVV10": 0.0, "optB88-vdW": 0.0, "RPBE": 0.0}, {"member": "MoH2Cp2", "note": "As the precursor lands, a ligand already lets go of much of its hold on the metal, so its binding includes that, and its first barriers aren't those of the whole molecule. Whether a search finds such a form is partly chance, and can make similar precursors' binding differ by over 2 eV. The precursor's carbon has no sink in the model's main runs, so any that stays shuts the face, and limits the growth by assumption. A lack of deposition by the precursor alone, or a window's upper end, is therefore no sign that it's stable. In the other limit, if its carbon can also become graphite with no barrier, which may be too easy, the precursor alone first goes on depositing at 125 °C in rev-vdW-DF2. Only bare C atoms and chains become graphite, so any other fragments can jam the face, and delay that by over 100 K. Near or below the simulated amounts of N*, DFT's layers rebuild the face or react, so their saturation is unsure, and a real face may go on reacting.", "rev-vdW-DF2": 0.0, "r²SCAN+rVV10": 0.0, "optB88-vdW": 0.0, "RPBE": 0.0}, {"member": "MoO2(acac)2", "note": "As the precursor lands, a ligand already lets go of much of its hold on the metal, so its binding includes that, and its first barriers aren't those of the whole molecule. Whether a search finds such a form is partly chance, and can make similar precursors' binding differ by over 2 eV. The precursor's carbon has no sink in the model's main runs, so any that stays shuts the face, and limits the growth by assumption. A lack of deposition by the precursor alone, or a window's upper end, is therefore no sign that it's stable. In the other limit, if its carbon can also become graphite with no barrier, which may be too easy, the precursor alone first goes on depositing at 475 °C in rev-vdW-DF2. Only bare C atoms and chains become graphite, so any other fragments can jam the face, and delay that by over 100 K. Near or below the simulated amounts of N*, DFT's layers rebuild the face or react, so their saturation is unsure, and a real face may go on reacting.", "rev-vdW-DF2": 0.0, "r²SCAN+rVV10": 0.0, "optB88-vdW": 0.0, "RPBE": 0.0}, {"member": "MoO2Br2", "note": "MoO2Br leaves as fast as its vapour pressure in the model allows at 525 to 550 °C in r²SCAN+rVV10; 500 to 525 °C in optB88-vdW. That rate is an upper bound, and the pressure can be several powers of ten off, so any etching, onset or end of growth there is unsure. In rev-vdW-DF2 at 250 to 650 °C the cycles leave over 1.5 units of adsorbed oxide on each nm². Its crowding is from DFT's layers, which from 5 or 6 units a nm² are two storeys of linked oxide, so a real face may go on oxidising. Those curves are unsure among O*, and any oxyhalides keep their footprints. Near or below the simulated amounts of N*, DFT's layers rebuild the face or react, so their saturation is unsure, and a real face may go on reacting.", "rev-vdW-DF2": 0.0, "r²SCAN+rVV10": 0.0, "optB88-vdW": 0.0, "RPBE": 0.0}, {"member": "MoO2Cl2", "note": "With shared crowding, 75 K. MoO2Cl leaves as fast as its vapour pressure in the model allows at 500 °C in r²SCAN+rVV10. That rate is an upper bound, and the pressure can be several powers of ten off, so any etching, onset or end of growth there is unsure. In rev-vdW-DF2 at 125 to 650 °C the cycles leave over 1.5 units of adsorbed oxide on each nm². Its crowding is from DFT's layers, which from 5 or 6 units a nm² are two storeys of linked oxide, so a real face may go on oxidising. Those curves are unsure among O*, and any oxyhalides keep their footprints. Near or below the simulated amounts of N*, DFT's layers rebuild the face or react, so their saturation is unsure, and a real face may go on reacting.", "rev-vdW-DF2": 0.0, "r²SCAN+rVV10": 0.0, "optB88-vdW": 0.0, "RPBE": 0.0}, {"member": "MoO2I2", "note": "MoO2I or MoO3 leaves as fast as its vapour pressure in the model allows at 500 to 550 and 650 °C in rev-vdW-DF2; 550 °C in r²SCAN+rVV10; 525 to 650 °C in optB88-vdW. That rate is an upper bound, and the pressure can be several powers of ten off, so any etching, onset or end of growth there is unsure. In rev-vdW-DF2 MoO2I2's dose is over 10,000 times its vapour pressure at 50 to 75 °C, so it would probably just condense there. The model doesn't let it, so any growth there may be false. In rev-vdW-DF2 at 225 to 650 °C the cycles leave over 1.5 units of adsorbed oxide on each nm². Its crowding is from DFT's layers, which from 5 or 6 units a nm² are two storeys of linked oxide, so a real face may go on oxidising. Those curves are unsure among O*, and any oxyhalides keep their footprints. Near or below the simulated amounts of N*, DFT's layers rebuild the face or react, so their saturation is unsure, and a real face may go on reacting.", "rev-vdW-DF2": 0.0, "r²SCAN+rVV10": 0.0, "optB88-vdW": 0.0, "RPBE": 0.0}, {"member": "MoOCl4", "note": "Near or below the simulated amounts of N*, DFT's layers rebuild the face or react, so their saturation is unsure, and a real face may go on reacting.", "rev-vdW-DF2": 0.0, "r²SCAN+rVV10": 0.0, "optB88-vdW": 0.0, "RPBE": 0.0}], "agreement": {"margin": 25.0, "all methods but RPBE": {"on_each_member's_sign": {"agree": 1, "disagree": 0, "too_close_to_tell": 15}, "on_each_pair's_order": {"agree": 15, "disagree": 0, "too_close_to_tell": 105}}, "all methods": {"on_each_member's_sign": {"agree": 1, "disagree": 0, "too_close_to_tell": 15}, "on_each_pair's_order": {"agree": 15, "disagree": 0, "too_close_to_tell": 105}}, "r²SCAN+rVV10 against rev-vdW-DF2": {"on_each_member's_sign": {"agree": 1, "disagree": 0, "too_close_to_tell": 15}, "on_each_pair's_order": {"agree": 15, "disagree": 0, "too_close_to_tell": 105}, "mean_difference": -3.12, "mean_absolute_difference_as_percent_of_the_mean_size": null, "mean_absolute_difference_in_changes_between_members_as_percent_of_their_mean_size": null}, "optB88-vdW against rev-vdW-DF2": {"on_each_member's_sign": {"agree": 1, "disagree": 0, "too_close_to_tell": 15}, "on_each_pair's_order": {"agree": 15, "disagree": 0, "too_close_to_tell": 105}, "mean_difference": -3.12, "mean_absolute_difference_as_percent_of_the_mean_size": null, "mean_absolute_difference_in_changes_between_members_as_percent_of_their_mean_size": null}, "RPBE against rev-vdW-DF2": {"on_each_member's_sign": {"agree": 1, "disagree": 0, "too_close_to_tell": 15}, "on_each_pair's_order": {"agree": 15, "disagree": 0, "too_close_to_tell": 105}, "mean_difference": 3.12, "mean_absolute_difference_as_percent_of_the_mean_size": null, "mean_absolute_difference_in_changes_between_members_as_percent_of_their_mean_size": null}}}]}